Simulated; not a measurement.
{"series": "Adsorption of N2H4 on the hydroxylated (100) faces of Si and Ge", "what_changes": "the share of Ge", "about": "These values are gathered from the members' own records, and the series may have further members that aren't given here. A pair of members is compared in the methods that have both. The methods disagree on it if two put it in opposite orders, each by more than any stated margin, and it's otherwise too close to tell if one is within that margin. Signs are counted likewise. A percentage is null where the mean size is within the margin. Agreement between methods doesn't show that they're right.", "quantities": [{"quantity": "adsorption energy, in eV", "methods_and_checks": ["Plane-wave PAW DFT, with one adsorbate in a periodic slab's cell. A learned potential proposed the poses, r²SCAN+rVV10 relaxed the best, and the other functionals took its lowest structure, which they relaxed again on metals and left as it was elsewhere, so another form may be lower in them. Each value is for the lowest structure found in which the adsorbate stays whole, counted from the clean slab and the free adsorbate, and is negative for binding. A member that reacted in every start, or in effect in its lowest structure, is missing. Reactions weren't searched for and no barrier was calculated, so a member with no remark on a lower product may be only metastable too. Members can also differ in their cell, as each one's coverage shows, and unlike surfaces in their slab's thickness and in how fully they're ended."], "members": [{"member": "Si(100)-(2×1), with one OH and one H on each dimer, and every OH on the same side of the row", "note": "0.8 per nm²; hydrogen-bonded; counted from a metastable form of the clean slab; its class is unchecked against measurements", "r²SCAN+rVV10": -0.86, "rev-vdW-DF2": -0.82, "RPBE-D3": -0.76, "HSE06-D3": -0.82, "ωB97M-V": -0.75}, {"member": "Si₀.₅Ge₀.₅(100), with OH on each dimer's Si and H on its Ge, on alternate sides of the row", "note": "0.8 per nm²; hydrogen-bonded; its class is unchecked against measurements", "r²SCAN+rVV10": -0.81, "rev-vdW-DF2": -0.77, "RPBE-D3": -0.75, "HSE06-D3": -0.79, "ωB97M-V": -0.71}, {"member": "Ge(100)-(2×1), with one OH and one H on each dimer, and every OH on the same side of the row", "note": "0.8 per nm²; hydrogen-bonded; its class is unchecked against measurements", "r²SCAN+rVV10": -0.85, "rev-vdW-DF2": -0.8, "RPBE-D3": -0.73, "HSE06-D3": -0.8, "ωB97M-V": -0.79}], "agreement": {"margin": 0.05, "all methods": {"on_each_member's_sign": {"agree": 3, "disagree": 0}, "on_each_pair's_order": {"agree": 0, "disagree": 0, "too_close_to_tell": 3}}, "rev-vdW-DF2 against r²SCAN+rVV10": {"on_each_member's_sign": {"agree": 3, "disagree": 0}, "on_each_pair's_order": {"agree": 0, "disagree": 0, "too_close_to_tell": 3}, "mean_difference": 0.0433, "mean_absolute_difference_as_percent_of_the_mean_size": 5.2, "mean_absolute_difference_in_changes_between_members_as_percent_of_their_mean_size": null}, "RPBE-D3 against r²SCAN+rVV10": {"on_each_member's_sign": {"agree": 3, "disagree": 0}, "on_each_pair's_order": {"agree": 0, "disagree": 0, "too_close_to_tell": 3}, "mean_difference": 0.0933, "mean_absolute_difference_as_percent_of_the_mean_size": 11.1, "mean_absolute_difference_in_changes_between_members_as_percent_of_their_mean_size": null}, "HSE06-D3 against r²SCAN+rVV10": {"on_each_member's_sign": {"agree": 3, "disagree": 0}, "on_each_pair's_order": {"agree": 0, "disagree": 0, "too_close_to_tell": 3}, "mean_difference": 0.0367, "mean_absolute_difference_as_percent_of_the_mean_size": 4.4, "mean_absolute_difference_in_changes_between_members_as_percent_of_their_mean_size": null}, "ωB97M-V against r²SCAN+rVV10": {"on_each_member's_sign": {"agree": 3, "disagree": 0}, "on_each_pair's_order": {"agree": 0, "disagree": 0, "too_close_to_tell": 3}, "mean_difference": 0.09, "mean_absolute_difference_as_percent_of_the_mean_size": 10.7, "mean_absolute_difference_in_changes_between_members_as_percent_of_their_mean_size": null}}}]}